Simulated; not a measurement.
{"formula": "Cs3SnS3", "space_group": "C2/c", "property": "orbital make-up of the electronic states", "method": {"name": "r²SCAN+rVV10, with Löwdin's projections of the states", "program": "our DFT code", "known_error": "In our tests on 61 crystals, our DFT code and VASP agreed within 0.05 eV on a centre and 1 point on a share nine times in ten, but another choice of orbitals often changes a share by 10 to 60% of itself, and typically moves a centre by 0.1 eV, or by 0.3 for an early metal's d and 0.7 for a metal's p."}, "notes": ["Our DFT code projects the states on free atoms' orbitals, made orthogonal by Löwdin's method, and our own script averages over energy, so counts and shares are approximate.", "A shell's centre is the mean energy of the middle 80% of its filled states, over all its element's atoms, and its marks are the means around their 10% and 90% points. Its count includes its share of the bonds, so a formally empty shell has one too.", "Energies are from the valence-band top, and states are counted down to −17 eV. A shell may have gaps between its marks, so its centre is a mean and needn't be a level. Weight in a distant band can pull a mark far out, and the centre too.", "The shares of the highest filled and the lowest empty state are means over any states that are degenerate with them. Those within 0.3 eV can differ, since a flatter band nearby can outweigh that state.", "The rest of the states lies in shells that aren't named, such as most elements' outer s, or in no orbital, as between the atoms. Most metals' empty p shells aren't projected on, so their neighbours' counts and shares take in part of that weight.", "The empty d shell of Cs isn't projected on, so the other atoms' shares take in part of that weight.", "These states are calculated without spin–orbit coupling, which would split Cs 5p and Sn 5p.", "The remaining notes are on the crystal's structure and ground state.", "The gap in r²SCAN+rVV10 is typically 20 to 30% too narrow, by our tests."], "caution": "The crystal's structure or ground state is in some doubt; see the notes after the results.", "structure": {"cell": {"a": 16.356, "b": 13.026, "c": 9.387, "beta": 97.01}, "sites": [["Cs", "4e", 0, 0.078, 0.25], ["Cs", "4e", 0, 0.4039, 0.25], ["Cs", "8f", 0.0976, 0.3081, 0.6285], ["Cs", "8f", 0.216, 0.0317, 0.6725], ["Sn", "8f", 0.1709, 0.2596, 0.047], ["S", "8f", 0.0801, 0.1349, 0.9252], ["S", "8f", 0.1196, 0.4297, 0.9808], ["S", "8f", 0.1793, 0.2316, 0.3031]], "relaxed_in": "r²SCAN+rVV10", "starting_structure": "a guess, made by putting other elements into another crystal's structure, and relaxing or resizing it with learned potentials"}, "values": {"filled_shells": {"Cs 5p": {"electrons_per_atom": 6.0, "centre_eV": -8.19, "lower_mark_eV": -8.6, "upper_mark_eV": -7.8}, "Sn 5s": {"electrons_per_atom": 1.2, "centre_eV": -7.55, "lower_mark_eV": -12.4, "upper_mark_eV": -4.4}, "Sn 5p": {"electrons_per_atom": 2.2, "centre_eV": null, "lower_mark_eV": null, "upper_mark_eV": -1.6}, "S 3p": {"electrons_per_atom": 5.0, "centre_eV": -1.38, "lower_mark_eV": -3.5, "upper_mark_eV": -0.6}}, "shares_within_0.3_eV_of_the_valence_band_top_percent": {"S 3p": 77, "Sn 5p": 11, "Sn 5s": 5, "the rest": 7}, "shares_within_0.3_eV_of_the_conduction_band_bottom_percent": {"S 3p": 40, "Sn 5s": 36, "Sn 5p": 2, "the rest": 21}, "shares_of_the_highest_filled_state_percent": {"S 3p": 81, "Sn 5p": 10, "Sn 5s": 4, "the rest": 5}, "shares_of_the_lowest_empty_state_percent": {"S 3p": 35, "Sn 5s": 33, "Sn 5p": 2, "the rest": 30}}, "ground_state": {"method": "r²SCAN+rVV10", "program": "our DFT code", "energy_above_hull_meV_per_atom": 0, "magnetic_order": "none"}, "notes_on_the_results": {"notes": ["Part of Sn 5p lies far down, among the s bands, which pull its lower mark down to −11.5 eV, and can pull its centre too, which comes out at −4.49 eV, so neither is given as a value.", "The highest energy at which Cs 5p holds most of the states is −7.66 eV, and the next band begins 0.85 eV above that.", "The remaining notes are on the crystal's structure and ground state.", "The crystal's relaxation moved far from the starting structure."]}, "run_times": {"this_property": ["Our DFT code, r²SCAN+rVV10 single point with density of states (28 atoms, 3×3×3 k-mesh, 6×6×6 k-mesh for the density of states): 92 s on 16 vCPUs (AMD EPYC)."]}}